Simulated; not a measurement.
{"material": "amorphous Si₆₅La₃₅ oxide", "family": "silicate, aluminate and oxynitride glasses", "design": {"Al": 0, "Mg": 0, "Sr": 0, "La": 35, "Y": 0, "Sc": 0, "Ta": 0, "Ti": 0, "nitrogen": 0}, "nominal_atomic_percent": {"Si": 23.01, "La": 12.39, "O": 64.6}, "method": "One small cell of this glass, which a learned potential quenched from the melt. r²SCAN in the DFT code relaxed the atoms without spin, in a cell whose volume the potential had set, and HSE06 was run on the result. A gap lies between a cell's highest filled and lowest empty levels at Γ, so tail and defect states count. The formation energy is from the elements' crystals and O₂ and N₂ molecules, with no correction. The quench is many orders of magnitude faster than any real melt's, and the glass has no hydrogen or pores, so a deposited film may be denser or lighter. This composition may crystallise or unmix when it is really melted.", "check_against_measurements": "None of these values has been checked against measurements.", "atoms_in_the_cell": {"La": 10, "O": 53, "Si": 19}, "shows_crystalline_order": false, "formation_energy_ev_per_atom": -3.2, "r2scan_gap_ev": 4.588, "hse06_gap_ev": 5.784, "relaxation": {"converged": true, "steps": 6, "energy_change_ev": -0.148, "largest_force_left_ev_per_angstrom": 0.044}, "structure_from_the_learned_potential": {"cubic_cell_side_angstrom": 10.688, "positions_angstrom": {"La": [[1.7, 3.869, 5.649], [0.649, 5.631, 0.21], [3.9, 9.002, 1.653], [7.174, 4.625, 5.246], [7.547, 8.451, 10.548], [4.798, 1.288, 4.965], [8.052, 3.605, 10.321], [4.33, 5.949, 7.897], [0.623, 0.218, 10.142], [1.263, 0.926, 3.321]], "O": [[3.45, 5.543, 5.516], [0.013, 6.466, 7.154], [10.122, 7.755, 0.682], [8.911, 2.27, 2.828], [4.571, 0.578, 0.247], [1.327, 2.13, 8.405], [1.968, 3.979, 10.216], [5.429, 5.053, 9.642], [6.185, 2.476, 6.547], [8.516, 9.104, 2.205], [5.957, 6.654, 6.028], [8.366, 2.136, 5.386], [3.815, 2.271, 9.212], [9.985, 0.31, 4.298], [4.492, 7.615, 4.098], [2.215, 9.354, 3.487], [6.482, 1.945, 9.73], [7.496, 6.172, 0.029], [2.053, 6.756, 3.645], [1.031, 8.724, 8.263], [10.561, 3.794, 7.3], [10.23, 0.753, 7.61], [6.94, 8.468, 4.261], [3.941, 5.215, 2.92], [7.713, 0.223, 7.108], [10.572, 8.08, 3.337], [0.133, 10.152, 1.596], [7.334, 0.329, 3.755], [8.315, 5.287, 7.021], [9.523, 8.931, 6.918], [4.958, 0.184, 8.271], [4.151, 2.971, 1.54], [9.729, 5.156, 9.298], [3.976, 0.641, 2.763], [3.648, 8.549, 7.987], [2.418, 6.716, 9.347], [2.888, 4.136, 7.698], [2.69, 1.947, 5.043], [9.985, 2.224, 9.845], [9.011, 9.901, 9.331], [8.528, 2.63, 7.944], [6.065, 4.709, 1.516], [5.559, 3.306, 3.787], [5.124, 7.181, 0.65], [6.115, 9.479, 1.902], [0.509, 3.341, 3.576], [2.132, 1.272, 1.052], [6.186, 8.49, 8.633], [9.825, 4.244, 1.387], [8.91, 4.734, 3.867], [5.27, 9.279, 6.145], [2.498, 9.23, 10.352], [1.128, 8.27, 5.674]], "Si": [[2.498, 3.171, 8.952], [5.05, 1.298, 9.503], [5.109, 9.329, 7.818], [7.627, 1.844, 6.854], [5.916, 5.834, 0.285], [3.707, 1.437, 1.362], [9.742, 3.734, 2.927], [2.411, 8.284, 9.064], [5.705, 7.988, 5.192], [1.32, 8.168, 4.074], [10.268, 2.34, 8.224], [9.08, 10.267, 7.758], [8.711, 1.219, 4.066], [0.211, 8.079, 6.986], [7.21, 9.525, 3.056], [10.099, 8.758, 1.94], [9.746, 5.227, 7.697], [4.948, 4.008, 2.472], [3.538, 6.254, 4.091]]}}, "structure_relaxed_by_dft": {"cubic_cell_side_angstrom": 10.688, "positions_angstrom": {"La": [[1.667, 3.901, 5.626], [0.655, 5.626, 0.24], [3.908, 8.959, 1.641], [7.226, 4.65, 5.224], [7.615, 8.436, 10.528], [4.816, 1.308, 4.963], [8.044, 3.596, 10.318], [4.317, 5.891, 7.962], [0.633, 0.201, 10.137], [1.276, 0.943, 3.311]], "O": [[3.352, 5.607, 5.547], [10.684, 6.463, 7.151], [10.099, 7.85, 0.604], [8.846, 2.32, 2.833], [4.576, 0.563, 0.253], [1.334, 2.106, 8.415], [1.983, 4.0, 10.201], [5.455, 5.008, 9.693], [6.162, 2.477, 6.601], [8.519, 9.105, 2.219], [5.941, 6.645, 6.032], [8.31, 2.167, 5.369], [3.812, 2.276, 9.228], [9.968, 0.376, 4.302], [4.495, 7.616, 4.102], [2.226, 9.37, 3.484], [6.469, 1.936, 9.74], [7.46, 6.2, 0.086], [2.097, 6.773, 3.542], [1.063, 8.714, 8.202], [10.568, 3.805, 7.322], [10.236, 0.774, 7.584], [6.921, 8.489, 4.274], [3.974, 5.184, 2.995], [7.723, 0.233, 7.088], [10.615, 8.047, 3.237], [0.108, 10.21, 1.603], [7.321, 0.333, 3.732], [8.303, 5.286, 7.069], [9.549, 8.948, 6.872], [4.947, 0.154, 8.299], [4.149, 2.966, 1.545], [9.724, 5.207, 9.327], [3.989, 0.633, 2.773], [3.69, 8.484, 8.018], [2.394, 6.689, 9.325], [2.875, 4.106, 7.678], [2.719, 2.006, 5.04], [9.995, 2.255, 9.854], [9.043, 9.905, 9.285], [8.539, 2.623, 7.943], [6.077, 4.698, 1.568], [5.584, 3.273, 3.804], [5.012, 7.115, 0.687], [6.12, 9.447, 1.888], [0.513, 3.319, 3.539], [2.151, 1.263, 1.048], [6.214, 8.481, 8.639], [9.775, 4.282, 1.402], [9.001, 4.76, 3.936], [5.264, 9.277, 6.161], [2.477, 9.197, 10.339], [1.112, 8.196, 5.609]], "Si": [[2.485, 3.159, 8.948], [5.047, 1.288, 9.509], [5.124, 9.302, 7.838], [7.62, 1.858, 6.858], [5.899, 5.82, 0.331], [3.721, 1.421, 1.372], [9.738, 3.743, 2.926], [2.41, 8.256, 9.041], [5.699, 7.982, 5.209], [1.332, 8.157, 4.009], [10.279, 2.342, 8.235], [9.098, 10.279, 7.721], [8.677, 1.248, 4.057], [0.216, 8.064, 6.947], [7.203, 9.528, 3.052], [10.093, 8.796, 1.9], [9.74, 5.229, 7.721], [4.959, 3.979, 2.501], [3.541, 6.265, 4.112]]}}, "run_times": ["a learned potential's quench at 7 K/ps in LAMMPS, 4 melts to a run, 4 runs (401 to 404 atoms): 3,868 to 3,983 s each on 4 vCPUs (AMD EPYC).", "a learned potential's quench of 6 small cells in LAMMPS (79 atoms): 225 s on 4 vCPUs (AMD EPYC).", "r²SCAN relaxation, 6 runs (79 to 82 atoms): 27 to 61 s each on 16 vCPUs (AMD EPYC, Intel Xeon).", "r²SCAN single point, 6 runs (79 to 82 atoms): 8 to 36 s each on 16 vCPUs (AMD EPYC, Intel Xeon).", "HSE06 single point, 6 runs (79 to 82 atoms): 58 to 139 s each on 16 vCPUs (AMD EPYC, Intel Xeon)."]}